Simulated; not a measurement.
{"formula": "Fr2(O2)F6", "space_group": "P1", "property": "effective masses", "method": {"name": "r²SCAN without spin–orbit coupling or phonons, as the bare bands' conductivity masses, averaged over each edge's carriers at 300 K", "program": "The DFT code and BoltzTraP2 26.3.1", "known_error": "We have no test on bands as narrow as its electrons', whose masses depend strongly on the functional, and whose real carriers often hop as small polarons, while in our tests the holes' masses of nine semiconductors were 13% off HSE06's."}, "notes": ["A carrier's mass is the harmonic mean over directions.", "The distance to the next band is the least at one k-point, among the states within 0.1 eV of the edge.", "Values are capped at 50 mₑ. A heavier mass is only rough, and the interpolation's noise can make it far too light.", "Coordinates of k are in the reciprocal axes of the conventional cell.", "The remaining notes are on the crystal's structure and ground state.", "Nearly all the compounds of Fr from which the hull is built are copies of like elements' compounds, so a missing competing phase is likelier than usual.", "DFT overbinds the F₃⁻ ion. In our test of the free ion, F⁻ and F₂ bind by 1.03 eV in CCSD(T), but by 1.76 in r²SCAN and 1.24 in HSE06. So a crystal that holds it can seem more stable than it is, by about that difference for each ion. In our tests on three salts of Br₃⁻ and I₃⁻, which are measured from the solid halogens, r²SCAN and HSE06 differed by under 0.1 eV, against 0.6 to 0.7 for those of F₃⁻.", "The gap of a halide in r²SCAN is typically 25 to 35% too narrow, by our tests."], "structure": {"cell": {"a": 5.74, "b": 6.537, "c": 6.438, "alpha": 61.58, "beta": 88.75, "gamma": 90.19}, "sites": [["Fr", "1a", 0, 0, 0], ["Fr", "1a", 0.4803, 0.3099, 0.386], ["O", "1a", 0.8066, 0.6185, 0.7467], ["O", "1a", 0.944, 0.6944, 0.592], ["F", "1a", 0.4601, 0.7366, 0.4907], ["F", "1a", 0.4877, 0.9402, 0.2105], ["F", "1a", 0.5066, 0.1694, 0.9136], ["F", "1a", 0.9389, 0.4958, 0.0121], ["F", "1a", 0.9778, 0.0161, 0.5051], ["F", "1a", 0.9844, 0.4639, 0.497]], "relaxed_in": "r²SCAN", "starting_structure": "a guess, made by putting other elements into another crystal's structure, with its cell estimated from like compounds, by learned potentials and a fit to DFT's volumes"}, "values": {"electron_mass_mₑ": 9.4, "electron_masses_by_direction_mₑ": {"at 2° from [01−1]": 4.9, "at 3° from the normal to the bc plane": 11, "at 2° from [011]": "over 50"}, "electron_density_of_states_mass_mₑ": 9.8, "effective_density_of_conduction_states_at_300_K_per_cm3": 7.7e+20, "conduction_bottom_at": "zone-boundary point k = (0, 0.5, 0)", "distance_to_the_next_conduction_band_eV": 0.13, "hole_mass_mₑ": 2.3, "hole_masses_by_direction_mₑ": {"along b": 0.77, "at 2° from the normal to the ab plane": "over 50", "along a": "over 50"}, "hole_density_of_states_mass_mₑ": 9.6, "effective_density_of_valence_states_at_300_K_per_cm3": 7.5e+20, "valence_top_at": "zone-boundary point k = (0, 0.5, 0)", "distance_to_the_next_valence_band_eV": 0.28}, "ground_state": {"method": "r²SCAN", "program": "dft", "energy_above_hull_meV_per_atom": 19, "magnetic_order": "none"}, "notes_on_the_results": {"notes": ["Electrons, whose edge lies at the zone-boundary point k = (0, 0.5, 0): 4.88 mₑ at 2° from [01−1], 10.7 at 3° from the normal to the bc plane and 51 at 2° from [011], with a harmonic mean of 9.45. Their density-of-states mass, with all bands and valleys, is 9.77 mₑ. At the edge's own wavevector, the next band lies 0.23 eV higher. Among the states within 0.1 eV of the edge, that vertical distance falls to about 0.13 eV.", "Holes, whose edge lies at the zone-boundary point k = (0, 0.5, 0): 0.77 mₑ along b, 87 at 2° from the normal to the ab plane and 810 along a, with a harmonic mean of 2.28. Their density-of-states mass, with all bands and valleys, is 9.62 mₑ. At the edge's own wavevector, the next band lies 0.39 eV lower. Among the states within 0.1 eV of the edge, that vertical distance falls to about 0.28 eV."]}, "run_times": {"this_property": ["r²SCAN single point with band energies, 5 runs (10 atoms, 48 k-points): from 35 s (bands at 148 k-points) to 55 s (bands at 265 k-points) on 16 vCPUs (Intel Xeon), summing to 3.8 min.", "BoltzTraP2, band interpolation and Boltzmann transport (10 atoms, 6 bands, 678 irreducible k-points): 12 s on 4 vCPUs (AMD EPYC).", "Together these used 61 vCPU-minutes."]}}